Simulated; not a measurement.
{"property": "the energy of A steps against B steps, from triangular islands", "crystal": "fcc Rh", "terrace": "(111)", "island_atoms": 10, "series": ["Triangular islands of Rh on Rh(111), by the island's size", "Triangular islands of 10 atoms on their own metals' close-packed faces, by the metal"], "method": "Plane-wave PAW DFT in VASP 6.6.1, in r²SCAN+rVV10, PBEsol and RPBE, with the dataset Rh (made for PBE), a cutoff of 400 eV and 0.3 eV of first-order Methfessel–Paxton smearing, from which the energies are extrapolated to none. In rVV10, b is 11.95. PBEsol relaxed the atoms, keeping their symmetry, until no force passed 0.013 eV/Å, with rough real-space projectors and 4 k-points in the whole zone. Each method's energy is a single point on that structure, stretched to the method's own bulk lattice, on 9 k-points in PBEsol and as dense a mesh in the others. The runs have no spin. There is no spin–orbit, zero-point or thermal term. No reconstruction was tried, though some real faces and edges have one. Each island lies on a 6×6 slab of 4 layers, whose lower half is held (154 atoms in all). The single points have a dipole correction.", "definitions": "Two equilateral islands of 10 Rh atoms, one layer high and on the crystal's own sites, point opposite ways. One has only A steps, with square microfacets, and the other only B steps, with triangular ones. A positive difference favours B steps. It includes the corners' difference and the islands' interaction with their periodic images, so it only approaches that of long steps. The outline is taken as that of a triangle with the island's area, 13.4 atomic lengths, where an atomic length is the distance between the terrace's nearest neighbours.", "known_errors": "It hasn't been checked against measurements. The slab's thickness and the cell's width weren't varied, so their errors are unknown.", "A_island's_energy_minus_the_B_island's_meV": {"r²SCAN+rVV10": 569, "PBEsol": 511, "RPBE": 506}, "that_for_each_atomic_length_of_outline_meV": {"r²SCAN+rVV10": 42.4, "PBEsol": 38.1, "RPBE": 37.7}, "agreement": "The methods agree on its sign, and their range is 12% of their mean.", "change_in_PBEsol's_difference_on_the_relaxation's_coarser_k_mesh_and_projectors": "+5 meV (1%)", "in_PBEsol": {"atomic_length_ang": 2.669, "A island": {"fall_by_relaxation_eV": 0.52, "mean_bond_within_the_island_ang": 2.598, "mean_height_above_the_clean_terrace_ang": 2.08, "work_function_eV": 4.87, "island's_atoms_ang": ["Rh 1.24 0.72 14.01", "Rh -0.08 -1.53 14.03", "Rh -1.38 -3.79 14.03", "Rh -2.67 -6.06 14.01", "Rh -1.37 0.70 14.03", "Rh -2.67 -1.54 14.06", "Rh -3.96 -3.79 14.03", "Rh -3.97 0.70 14.03", "Rh -5.26 -1.53 14.03", "Rh -6.58 0.72 14.01"]}, "B island": {"fall_by_relaxation_eV": 0.67, "mean_bond_within_the_island_ang": 2.587, "mean_height_above_the_clean_terrace_ang": 2.09, "work_function_eV": 4.83, "island's_atoms_ang": ["Rh 1.46 0.84 14.02", "Rh 2.75 3.08 14.05", "Rh 4.04 5.32 14.05", "Rh 5.34 7.56 14.02", "Rh 4.05 0.84 14.05", "Rh 5.34 3.08 14.08", "Rh 6.63 5.32 14.05", "Rh 6.63 0.84 14.05", "Rh 7.92 3.08 14.05", "Rh 9.22 0.84 14.02"]}}, "bulk_lattices_ang": {"r²SCAN+rVV10": {"a": 3.795}, "PBEsol": {"a": 3.774}, "RPBE": {"a": 3.848}}, "doubts": ["This metal is nearly magnetic, and spin wasn't tried, so r²SCAN+rVV10's values may not be of its lowest state."], "run_times": ["r²SCAN+rVV10 fit of a bulk lattice, in VASP (1 atoms): 94 s on 16 vCPUs (AMD EPYC).", "PBEsol fit of a bulk lattice, in VASP (1 atoms): 28 s on 16 vCPUs (Intel Xeon).", "RPBE fit of a bulk lattice, in VASP (1 atoms): 28 s on 16 vCPUs (AMD EPYC).", "PBEsol relaxation of a slab, in VASP (4 atoms): 22 s on 16 vCPUs (Intel Xeon).", "PBEsol relaxation of a slab, in VASP, 2 runs (154 atoms): 3,105 to 3,124 s each on 32 vCPUs (AMD EPYC).", "r²SCAN+rVV10 single point of a slab, in VASP, 2 runs (154 atoms): 8,895 to 9,514 s each on 32 vCPUs (AMD EPYC).", "PBEsol single point of a slab, in VASP, 2 runs (154 atoms): 4,891 to 6,016 s each on 32 vCPUs (AMD EPYC).", "RPBE single point of a slab, in VASP, 2 runs (154 atoms): 3,542 to 5,504 s each on 32 vCPUs (AMD EPYC)."]}